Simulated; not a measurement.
{"formula": "ZrNb3O6", "space_group": "R-3", "property": "quasiparticle band gap", "method": {"name": "G₀W₀ from r²SCAN, without phonons or spin–orbit coupling, but for the values that name the coupling", "program": "dft", "known_error": "In our tests on 47 oxides of early transition metals, G₀W₀ from r²SCAN was nearly always too wide: by 0.3 eV on average against ten band gaps, and by 1.2 against 37 edges of absorption. With Ti, V or Cr that is probably partly because our basis is incomplete."}, "notes": ["For the gap with spin–orbit coupling, each band edge is moved as the coupling moves it in r²SCAN.", "The DFT code gives the quasiparticle levels, and our own scripts extrapolate them in plane waves and k-points and interpolate them onto a denser mesh of k-points.", "Coordinates of k are in the reciprocal axes of the conventional cell."], "structure": {"cell": {"a": 8.179, "c": 14.559}, "sites": [["Zr", "6c", 0, 0, 0.2232], ["Nb", "18f", 0.0217, 0.2094, 0.4224], ["O", "18f", 0.0219, 0.2042, 0.6722], ["O", "18f", 0.0799, 0.503, 0.8302]], "relaxed_in": "r²SCAN", "starting_structure": "a guess, made by putting other elements into another crystal's structure, and relaxing or resizing it with learned potentials"}, "values": {"band_gap_eV": 1.95, "gap_type": "indirect", "valence_top_at": "Γ", "conduction_bottom_at": "zone-boundary point k = (0, 0.5, 1)", "least_direct_gap_eV": 2.17, "least_direct_gap_at": "near k = (0.08, 0.21, 1.43)", "numerical_error_eV": 0.06, "quasiparticle_weight_at_valence_top": 0.75, "quasiparticle_weight_at_conduction_bottom": 0.76, "gap_between_the_same_states_in_r²SCAN_eV": 1.22, "gap_between_the_same_states_with_bare_exchange_eV": 7.8, "band_gap_with_spin_orbit_eV": 1.95, "least_direct_gap_with_spin_orbit_eV": 2.16}, "ground_state": {"method": "r²SCAN", "program": "dft", "energy_above_hull_meV_per_atom": 0, "band_gap_eV": 1.22, "magnetic_order": "none"}, "notes_on_the_results": {"notes": ["On 27 k-points, with the screening and the empty bands cut off at 100 eV, G₀W₀'s gap is an unconverged 1.93 eV. Extrapolating the mesh, from 8 and 27 points, changes that by −0.01 eV. Extrapolating the basis, by runs with harder PAW files and cutoffs of up to 260 eV on a coarser mesh, and by a remainder that is fitted to higher cutoffs in small cells, changes it by +0.03 eV. An edge lies between the mesh's points, where the correction is interpolated. The numerical error is about ±0.06 eV, mostly from the basis.", "Spin–orbit coupling changes r²SCAN's gap by under 0.02 eV."]}, "run_times": {"this_property": ["G₀W₀@r²SCAN quasiparticle energies with their ground state, 4 runs (20 atoms): from 11 s (4 k-points, 725 bands, 100 eV screening cutoff) to 45 s (4 k-points, 1,440 bands, 165 eV screening cutoff) on 4 vCPUs (AMD EPYC), summing to 1.8 min.", "G₀W₀@r²SCAN quasiparticle energies with their ground state, 2 runs (20 atoms): 16 s (3×3×3 k-mesh, 725 bands, 100 eV screening cutoff) and 44 s (4 k-points, 2,764 bands, 260 eV screening cutoff) on 16 vCPUs (AMD EPYC).", "r²SCAN single point with band energies, 2 runs (20 atoms, 50 k-points): 8 s (bands at 1 k-point) and 9 s (bands at 5 k-points) on 4 vCPUs (AMD EPYC).", "r²SCAN+SOC single point with band energies (20 atoms, 50 k-points, with a search for the band edges over many further k-points): 17 s on 16 vCPUs (AMD EPYC).", "Together these used 29 vCPU-minutes."]}}